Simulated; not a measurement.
{"property": "segregation of a dopant, solute or vacancy to a planar fault", "host": "Ru", "host_structure": "hcp", "fault": "top of the slip by 1/3[1 -1 0 0] on (0 0 0 1)", "guest": "Si on a site of Ru", "series": ["Guests on sites of Ru at the top of the slip by 1/3[1 -1 0 0] on (0 0 0 1) in hcp Ru"], "definition": "A segregation energy is that of the cell with the guest at a site, less that with it at the reference, 9.7 Å from the fault's middle. A negative one means that the fault binds the guest. The crystal has slipped by 0.56 of the vector, where its energy is highest, so a negative one lowers the barrier to slip.", "method": "r²SCAN, with plane waves and PAW, in a fixed periodic cell of 120 sites, in which the faults lie 21 Å apart and the guest 9.4 Å from its images. The learned potential PET-MAD, which knows no charge, relaxed 15 starts, with the guest or its neighbours pushed off each site. r²SCAN relaxed every atom, from each ideal site, keeping each start's symmetry, with each atomic plane's centre held sideways. The plane waves faded out smoothly about a cutoff of 450 eV, with Gaussian smearing of 0.2 eV, and energies are taken to zero width. It was relaxed on 4×4×1 k-points, and its energy is on 7×7×2. The DFT code's search for lower electronic states ran on each final structure, on the coarser mesh, and included magnetic ones. PBEsol and RPBE repeated the main sites as single points on r²SCAN's structures, at 360 and 360 eV. The structures were scaled by 0.996 for PBEsol and 1.011 for RPBE, which brings the pure host to that functional's own volume. There is no spin–orbit coupling, and no vibration or temperature. Neighbours are listed out to 3.22 Å, or to 1.22 times the nearest one's distance if that is more.", "known_errors": "These segregation energies haven't been checked against measurements. Wider or longer cells, or denser k-meshes, moved the energies of ten substitutional solutes in nonmagnetic elemental metals by 0.005 eV (5%) on average, and at most by 0.02. Larger cells weren't tried in compounds. A search with three times the starts and no symmetry changed one of 13 cases drawn at random, none of them an interstitial, by over 0.01 eV. That was Ni in TiN, by 0.06, which can leave its site in several directions. A metal's expansion is an estimate, corrected by the finer mesh's stress and a guessed stiffness, and can differ by 0.05 Å from its relaxed structure's.", "doubts": ["Some of these results are doubtful; see the notes after them."], "segregation_energy_on_the_site_nearest_the_fault's_middle_eV": {"r2SCAN": -0.502, "PBEsol": -0.512, "RPBE": -0.469}, "agreement": "The methods agree on the sign. They span 0.043, or 9% of their mean size.", "sites": [{"height_ang": -1.15, "segregation_energy_eV": {"r2SCAN": -0.502, "PBEsol": -0.512, "RPBE": -0.469}, "r2SCAN": {"without_the_guest": {"neighbours_ang": "3 Ru at 2.618, 2 Ru at 2.673, 6 Ru at 2.704, 1 Ru at 3.219", "bader_charge_e": -0.02}, "neighbours_ang": "2 Ru at 2.582, 2 Ru at 2.612, 1 Ru at 2.625, 2 Ru at 2.679, 2 Ru at 2.701, 2 Ru at 2.783", "move_off_the_site_ang": 0.02, "bader_charge_e": 0.32, "segregation_on_the_coarser_mesh_eV": -0.445}}, {"height_ang": -3.25, "segregation_energy_eV": {"r2SCAN": 0.055, "PBEsol": 0.057, "RPBE": 0.05}, "r2SCAN": {"without_the_guest": {"neighbours_ang": "3 Ru at 2.618, 3 Ru at 2.633, 6 Ru at 2.704", "bader_charge_e": 0.02}, "neighbours_ang": "1 Ru at 2.579, 2 Ru at 2.626, 2 Ru at 2.647, 1 Ru at 2.659, 2 Ru at 2.677, 2 Ru at 2.693, 2 Ru at 2.728", "move_off_the_site_ang": 0.03, "bader_charge_e": 0.39, "segregation_on_the_coarser_mesh_eV": 0.069}}, {"height_ang": -5.37, "segregation_energy_eV": {"r2SCAN": 0.059}, "r2SCAN": {"without_the_guest": {"neighbours_ang": "3 Ru at 2.633, 3 Ru at 2.654, 6 Ru at 2.704", "bader_charge_e": 0.0}, "neighbours_ang": "3 Ru at 2.631, 3 Ru at 2.647, 2 Ru at 2.701, 2 Ru at 2.708, 2 Ru at 2.715", "move_off_the_site_ang": 0.03, "bader_charge_e": 0.34, "segregation_on_the_coarser_mesh_eV": 0.086}}, {"height_ang": -7.52, "segregation_energy_eV": {"r2SCAN": -0.031}, "r2SCAN": {"without_the_guest": {"neighbours_ang": "3 Ru at 2.643, 3 Ru at 2.654, 6 Ru at 2.704", "bader_charge_e": -0.01}, "neighbours_ang": "3 Ru at 2.642, 2 Ru at 2.650, 1 Ru at 2.657, 6 Ru at 2.710", "move_off_the_site_ang": 0.0, "bader_charge_e": 0.33, "segregation_on_the_coarser_mesh_eV": -0.008}}, {"height_ang": 9.65, "role": "the reference", "stands_at_eV": 0.0, "r2SCAN": {"without_the_guest": {"neighbours_ang": "3 Ru at 2.636, 3 Ru at 2.643, 6 Ru at 2.704", "bader_charge_e": 0.0}, "neighbours_ang": "3 Ru at 2.637, 3 Ru at 2.645, 4 Ru at 2.704, 2 Ru at 2.708", "move_off_the_site_ang": 0.01, "bader_charge_e": 0.35}}], "change_in_the_fault's_energy_for_each_percent_of_those_sites_mJ_per_m2": {"about": "It's an estimate for dilute guests spread at random, with no segregation. One part sums the energies on the 6 atomic planes of Ru nearest the fault, and is uncertain by about 4.7, from the reference alone. The other is from the fault's own stress, as each per cent changes the lattice by −0.025%, taken as alike along all axes.", "r2SCAN": -19.8, "its_parts": {"from_the_sites": -19.6, "from_the_lattice": -0.2}}, "relaxation_volume_at_the_reference_from_the_cell's_pressure_r2SCAN_ang3": -1.0, "clean_fault_r2SCAN": {"energy_mJ_per_m2": 1026, "expansion_along_the_normal_ang": 0.11, "volume_for_each_site_ang3": 13.57}, "perfect_crystal_r2SCAN": {"space_group": "P6_3/mmc (194)", "unstrained_cell_to_which_the_indices_refer": {"a_ang": 2.704, "b_ang": 2.704, "c_ang": 4.263, "alpha": 90.0, "beta": 90.0, "gamma": 120.0}, "bulk_modulus_at_fixed_shape_and_sites_GPa": 338}, "structures_r2SCAN": {"about": "The atoms are those nearest the guest, in Å from it, with z along the fault's normal.", "cell_ang": [[8.113, -4.684, 0.0], [0.0, 9.368, 0.0], [0.0, 0.874, 21.427]], "at_a_height_of_-1.15_ang": ["Si 0.000 0.000 0.000", "Ru -1.334 0.064 2.209", "Ru 1.334 0.064 2.209", "Ru -1.341 -0.796 -2.095", "Ru 1.341 -0.796 -2.095", "Ru 0.000 1.537 -2.128", "Ru 1.364 2.306 0.025", "Ru -1.364 2.306 0.025", "Ru -1.345 -2.342 0.053", "Ru 1.345 -2.342 0.053", "Ru 2.783 -0.022 -0.022", "Ru -2.783 -0.022 -0.022", "Ru 0.000 -2.303 2.325", "Ru 0.000 2.425 2.302", "Ru 2.700 1.537 -2.104", "Ru -2.700 1.537 -2.104", "Ru 0.000 -3.140 -2.079", "Ru 0.000 -0.021 -4.214", "Ru -2.722 -2.274 2.316", "Ru 2.722 -2.274 2.316", "Ru 2.710 2.422 2.305", "Ru -2.710 2.422 2.305", "Ru 0.000 0.846 4.373", "Ru -1.351 3.875 -2.103", "Ru -2.696 -3.141 -2.101", "Ru 2.696 -3.141 -2.101", "Ru 0.000 4.645 -0.001", "Ru 4.051 2.310 -0.005", "Ru -4.051 2.310 -0.005", "Ru -1.349 -1.485 4.403"], "at_the_reference": ["Si 0.000 0.000 0.000", "Ru 1.345 0.773 -2.132", "Ru -1.345 0.773 -2.132", "Ru 0.000 -1.555 -2.130", "Ru 1.341 0.772 2.144", "Ru -1.341 0.772 2.144", "Ru 0.000 -1.551 2.143", "Ru 1.339 2.347 0.009", "Ru -1.339 2.347 0.009", "Ru 2.705 -0.017 0.011", "Ru -2.705 -0.017 0.011", "Ru -1.365 -2.338 0.012", "Ru 1.365 -2.338 0.012", "Ru -2.708 -1.565 -2.121", "Ru 2.708 -1.565 -2.121", "Ru 0.000 3.127 -2.123", "Ru 0.000 3.125 2.133", "Ru -2.707 -1.565 2.135", "Ru 2.707 -1.565 2.135", "Ru 0.000 -0.005 -4.246", "Ru 0.000 -0.003 4.248", "Ru -2.704 3.120 -2.119", "Ru 4.055 0.778 -2.121", "Ru -4.055 0.778 -2.121", "Ru -1.352 -3.906 -2.121", "Ru 1.352 -3.906 -2.121", "Ru 2.705 3.120 2.133", "Ru -2.705 3.120 2.133", "Ru 1.352 -3.907 2.135", "Ru 4.055 2.338 0.012"]}, "notes_on_the_results": {"doubts": ["The two farthest sites differ by 0.031 eV, or 6% of the largest energy near the fault, so the reference is that uncertain."]}, "run_times": ["r²SCAN relaxation of the perfect crystal, in the DFT code (2 atoms): 19 s on 8 vCPUs (AMD EPYC).", "r²SCAN single points of the perfect crystal, in the DFT code (10 atoms): 38 s on 8 vCPUs (AMD EPYC).", "r²SCAN relaxations and single points along a slip, in the DFT code, 2 runs (10 atoms): 110 to 1,107 s each on 16 vCPUs (AMD EPYC).", "a search of a guest's sites and forms on the learned potential PET-MAD (120 atoms): 43 s on 16 vCPUs (AMD EPYC).", "r²SCAN runs of the wide cell without a guest, in the DFT code, 2 runs (120 atoms): 231 to 1,197 s each on 16 vCPUs (AMD EPYC, Intel Xeon).", "r²SCAN relaxation and single point of a guest at one site, in the DFT code, 5 runs (120 atoms): 1,970 to 4,076 s each on 16 vCPUs (AMD EPYC, Intel Xeon).", "PBEsol search for the perfect crystal's volume, in the DFT code (2 atoms): 7 s on 8 vCPUs (AMD EPYC).", "PBEsol single points on r²SCAN's structures, in the DFT code, 3 runs (120 atoms): 754 to 898 s each on 16 vCPUs (AMD EPYC).", "RPBE search for the perfect crystal's volume, in the DFT code (2 atoms): 9 s on 8 vCPUs (AMD EPYC).", "RPBE single points on r²SCAN's structures, in the DFT code, 3 runs (120 atoms): 814 to 920 s each on 16 vCPUs (AMD EPYC)."]}